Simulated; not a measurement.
{"material": "P-3m1 CaCd₂As₂(0001) on C2/c PrNbO₄(010)", "family": "junctions of semiconductors and insulators", "design": {"substrate": "PrNbO4", "film": "CaCd2As2", "fit": 1}, "method": "One abrupt interface between two stoichiometric slabs in vacuum, at 0 K, with the film strained to the substrate. Indices are on the axes of each space group's standard setting. Each crystal was relaxed beforehand in r²SCAN+rVV10 in VASP. The learned potential PET-MAD ranked its faces and endings, and with D3 chose the arrangement, and but for magnetic metals and some other magnets set the film's thinning and inner displacements and each slab's far face, which DFT holds as they are. r²SCAN+rVV10 in our DFT code (PAW, 480 eV, dipole correction) relaxed up to 6 Å on each side of the interface, and the same atoms of each slab alone, for up to three pairs of endings. The values are those of the pair with the highest work of separation less the cost of its two cuts, which is the potential's less what the bare slabs gain in DFT. Band edges are those of the unstrained bulk crystals in HSE06, plus any spin–orbit shift from r²SCAN in VASP, lined up by the atoms' potentials in each slab's middle, and followed to the interface along any field there.", "check_against_measurements": {"summary": "The valence offsets were compared with published measurements on 103 pairs, whatever face was measured, and the conduction offsets on 40, many of them derived from measured gaps. They were 0.91 and 0.93 eV off (root mean square). Half of the valence offsets were within 0.38 eV, but 19 missed by over 1 eV, and the worst by 3.9 eV. Sorted afterwards, those with a face that is said to be made neutral by a partly filled plane, or with a warning of a field, did no better than predicting no change, and those with a gap of over 6 eV were about 1.2 eV off. The work and the dipole are unchecked. About a fifth of the library was added after this comparison: most of its magnets, ordered alloys and semimetals, every crystal of over 24 atoms, and those with Pr, Nd or a noble gas.", "properties": {"valence offset": {"bar": "missed, with a mean error in a change of 0.92 eV, against a bar of 0.35 and 1.76 for predicting no change", "least_change_taken_as_resolved": "0.95 eV"}, "conduction offset": {"bar": "missed, with a mean error in a change of 0.70 eV, against a bar of 0.35 and 1.42 for predicting no change", "least_change_taken_as_resolved": "0.95 eV"}}}, "warnings": ["The 4f electrons of Pr are held in the core, as for a trivalent atom, by pslibrary's PAW files with an added f projector that was set by agreement with VASP.", "In real PrNbO₄, 4f levels can lie inside this gap, which may then be narrower by over 1 eV, with a higher valence edge, and neither code has them.", "Nothing tests how far the two crystals would react in time, or whether this interface could be grown. Other faces, endings or oxygen contents can give very different values."], "substrate": {"formula": "PrNbO4", "space_group": "C2/c", "lattice_lengths_A": [7.299, 11.378, 5.19], "face": "(010)", "cells_in_the_ending": 1, "outer_planes_before_relaxing": "O₂, PrNb at 1.0 Å, O₂ at 2.0 Å, O₂ at 2.7 Å", "on_the_relaxed_bare_face": "each element's outermost atom lies at a depth of 0.0 Å for O, 0.9 Å for Pr and 1.1 Å for Nb", "hse06_gap_eV": 5.24, "r2scan_rvv10_gap_without_spin_orbit_coupling_eV": 4.17, "spin_orbit_coupling_included": true, "bare_ionisation_energy_eV": 7.96, "bare_electron_affinity_eV": 2.73}, "film": {"formula": "CaCd2As2", "space_group": "P-3m1", "lattice_lengths_A": [4.398, 4.398, 7.155], "face": "(0001)", "cells_in_the_ending": 1, "outer_planes_before_relaxing": "Cd, As at 0.9 Å, Ca at 2.6 Å", "on_the_relaxed_bare_face": "each element's outermost atom lies at a depth of 0.0 Å for Cd, 0.5 Å for As and 2.4 Å for Ca", "note": "The lattice lengths are the unstrained crystal's, and the bare levels the strained film's.", "hse06_gap_eV": 0.91, "r2scan_rvv10_gap_without_spin_orbit_coupling_eV": 0.77, "spin_orbit_coupling_included": true, "bare_ionisation_energy_eV": 4.29, "bare_electron_affinity_eV": 3.38}, "fit": "5 cells of CaCd₂As₂(0001) on 3 of PrNbO₄(010), with [1-100] along [102], in 85.3 Å² and 244 atoms; the film is strained by +4.2% and −2.2% in the plane and −0.5% along its normal", "values": {"valence_offset_eV": 4.28, "conduction_offset_eV": -0.05, "work_of_separation_J_per_m2": 0.56, "shortest_distance_across_A": 2.35, "interface_dipole_eV": 0.61, "alignment": "between types I and II, as the two conduction edges are nearly level"}, "standard_errors": {}, "definitions": {"valence_offset_eV": "The film's valence edge less the substrate's.", "conduction_offset_eV": "The film's conduction edge less the substrate's.", "work_of_separation_J_per_m2": "The energy to part the interface into two relaxed slabs, with the film still strained.", "shortest_distance_across_A": "The shortest distance between an atom of the substrate and one of the film.", "interface_dipole_eV": "How far joining raises the film's levels against the substrate's, from where a common vacuum level puts them."}, "search": ["the learned potential PET-MAD, with D3's dispersion, relaxed 32 placings, and has a work of separation of 0.55 J/m² for this one", "PrNbO₄ ends, before relaxing and in one cell of its face, in O₂, PrNb at 1.0 Å, O₂ at 2.0 Å, O₂ at 2.7 Å", "CaCd₂As₂ ends, before relaxing and in one cell of its face, in Cd, As at 0.9 Å, Ca at 2.6 Å", "the potential has no spin, and was given La in place of Pr"], "other_endings": [], "bonding": "shortest distance across 2.35 Å (Cd–O, the film's atom first); contacts within 1.17 times their covalent radii and 0.7 Å of both atoms' shortest: Cd–O 4.7 per nm² at 2.35–2.44 Å, Cd–Pr 1.2 per nm² at 3.56 Å, As–Pr 1.2 per nm² at 3.72 Å", "structure": {"cell_A": [[5.557, 5.478, 0.0], [-10.013, 5.478, 0.0], [0.0, 0.0, 64.0]], "symbols": "O O Pr Nb O O O O Nb Pr O O O O Pr Nb O O O O Nb Pr O O O O Pr Nb O O O O Nb Pr O O O O Pr Nb O O O O Nb Pr O O O O Pr Nb O O O O Nb Pr O O O O Pr Nb O O O O Nb Pr O O O O Pr Nb O O O O Nb Pr O O O O Pr Nb O O O O Nb Pr O O O O Pr Nb O O O O Nb Pr O O O O Pr Nb O O O O Nb Pr O O O O Pr Nb O O O O Nb Pr O O O O Pr Nb O O O O Nb Pr O O Cd As Ca As Cd Cd As Ca As Cd Cd As Ca As Cd Cd As Ca As Cd Cd As Ca As Cd Cd As Ca As Cd Cd As Ca As Cd Cd As Ca As Cd Cd As Ca As Cd Cd As Ca As Cd Cd As Ca As Cd Cd As Ca As Cd Cd As Ca As Cd Cd As Ca As Cd Cd As Ca As Cd Cd As Ca As Cd Cd As Ca As Cd Cd As Ca As Cd Cd As Ca As Cd Cd As Ca As Cd", "substrate_atoms": 144, "positions_from_the_learned_potential_A": [[-7.74, 4.43, 6.88], [-4.5, 6.55, 6.88], [-0.75, 8.22, 7.75], [-3.53, 5.48, 8.0], [-4.38, 9.69, 8.8], [-2.3, 6.75, 8.8], [0.22, 6.81, 9.6], [-7.27, 4.15, 9.6], [-0.93, 5.48, 10.38], [-3.34, 8.22, 10.69], [-2.12, 6.3, 11.55], [-4.94, 4.66, 11.55], [0.45, 7.39, 12.6], [-1.94, 9.05, 12.6], [-8.72, 5.48, 13.48], [-0.75, 8.22, 13.74], [-1.86, 6.9, 14.58], [-5.2, 4.05, 14.58], [-2.23, 9.53, 15.32], [-4.45, 6.9, 15.32], [-3.34, 8.22, 16.16], [-0.93, 5.48, 16.42], [-4.54, 9.05, 17.31], [-2.15, 7.39, 17.31], [-7.52, 4.65, 18.29], [-4.72, 6.31, 18.29], [-0.75, 8.22, 19.17], [-3.53, 5.48, 19.43], [-4.27, 9.64, 20.27], [-2.42, 6.79, 20.27], [0.18, 6.79, 21.01], [-7.23, 4.16, 21.01], [-0.93, 5.48, 21.85], [-3.34, 8.22, 22.11], [-2.13, 6.31, 22.99], [-4.93, 4.65, 22.99], [0.43, 7.39, 24.07], [-1.92, 9.03, 24.05], [-8.73, 5.46, 24.88], [-0.76, 8.21, 25.23], [-1.92, 6.9, 26.04], [-5.11, 4.03, 26.01], [-2.07, 9.47, 26.75], [-4.53, 6.91, 26.87], [-3.28, 8.2, 27.57], [-0.9, 5.39, 27.9], [-4.19, 9.32, 28.72], [-2.23, 7.23, 28.73], [2.64, 4.43, 6.88], [0.32, 1.07, 6.88], [-5.94, 8.22, 7.75], [-8.72, 5.48, 8.0], [0.44, 4.21, 8.8], [-7.49, 6.75, 8.8], [-4.97, 6.81, 9.6], [3.11, 4.15, 9.6], [-6.12, 5.48, 10.38], [1.48, 2.74, 10.69], [-7.31, 6.3, 11.55], [-4.57, 10.14, 11.55], [-4.74, 7.39, 12.6], [2.88, 3.57, 12.6], [1.66, 5.48, 13.48], [-5.94, 8.22, 13.74], [-7.05, 6.9, 14.58], [-4.83, 9.53, 14.58], [2.59, 4.05, 15.32], [0.37, 1.43, 15.32], [1.48, 2.74, 16.16], [-6.12, 5.48, 16.42], [0.29, 3.57, 17.31], [-7.34, 7.39, 17.31], [2.86, 4.65, 18.29], [0.1, 0.83, 18.29], [-5.94, 8.22, 19.17], [-8.72, 5.48, 19.43], [0.56, 4.16, 20.27], [-7.61, 6.79, 20.27], [-5.01, 6.79, 21.01], [3.15, 4.16, 21.01], [-6.12, 5.48, 21.85], [1.48, 2.74, 22.11], [-7.32, 6.31, 22.99], [-4.56, 10.13, 22.99], [-4.73, 7.41, 24.07], [2.93, 3.58, 24.0], [1.66, 5.48, 24.87], [-5.93, 8.26, 25.2], [-7.1, 6.92, 25.97], [-4.73, 9.49, 26.05], [2.76, 4.04, 26.66], [0.3, 1.39, 26.88], [1.56, 2.73, 27.47], [-6.15, 5.5, 27.85], [0.71, 3.83, 28.68], [-7.32, 7.38, 28.61], [-2.55, 4.43, 6.88], [0.69, 6.55, 6.88], [-1.12, 2.74, 7.75], [1.66, 5.48, 8.0], [-4.75, 4.21, 8.8], [2.89, 6.75, 8.8], [-0.15, 1.33, 9.6], [-2.08, 4.15, 9.6], [4.26, 5.48, 10.38], [-3.71, 2.74, 10.69], [3.07, 6.3, 11.55], [0.25, 4.66, 11.55], [0.08, 1.91, 12.6], [-2.31, 3.57, 12.6], [-3.53, 5.48, 13.48], [-1.11, 2.74, 13.74], [-2.22, 1.43, 14.58], [-0.01, 4.05, 14.58], [-2.6, 4.05, 15.32], [0.74, 6.9, 15.32], [-3.71, 2.74, 16.16], [4.26, 5.48, 16.42], [-4.9, 3.57, 17.31], [-2.51, 1.91, 17.31], [-2.33, 4.65, 18.29], [0.47, 6.31, 18.29], [-1.11, 2.74, 19.17], [1.66, 5.48, 19.43], [-4.63, 4.16, 20.27], [2.77, 6.79, 20.27], [-0.19, 1.31, 21.01], [-2.04, 4.16, 21.01], [4.26, 5.48, 21.85], [-3.71, 2.74, 22.11], [3.06, 6.31, 22.99], [0.26, 4.65, 22.99], [0.08, 1.91, 24.08], [-2.28, 3.56, 24.03], [-3.52, 5.49, 24.88], [-1.13, 2.74, 25.21], [-2.26, 1.42, 26.01], [0.09, 4.0, 26.04], [-2.45, 4.03, 26.71], [0.61, 6.93, 26.84], [-3.74, 2.82, 27.51], [4.2, 5.47, 27.92], [-4.6, 3.92, 28.66], [-2.68, 1.86, 28.68], [3.14, 5.13, 57.12], [-4.45, 9.86, 56.58], [-6.34, 8.05, 54.77], [3.16, 5.13, 53.1], [-4.43, 9.86, 52.2], [3.13, 5.13, 50.29], [-4.47, 9.87, 49.37], [-6.32, 8.04, 47.69], [3.17, 5.12, 46.0], [-4.43, 9.86, 45.07], [3.13, 5.13, 43.17], [-4.47, 9.87, 42.25], [-6.32, 8.04, 40.56], [3.17, 5.12, 38.88], [-4.43, 9.86, 37.95], [3.13, 5.13, 36.05], [-4.48, 9.88, 35.17], [-6.38, 8.13, 33.46], [3.22, 5.13, 31.48], [-4.33, 9.73, 31.04], [-5.31, 2.94, 57.12], [-2.89, 2.19, 56.58], [0.78, 5.86, 54.77], [-5.29, 2.93, 53.1], [-2.87, 2.19, 52.2], [-5.32, 2.94, 50.29], [-2.9, 2.2, 49.37], [0.8, 5.85, 47.69], [-5.28, 2.93, 46.0], [-2.87, 2.19, 45.07], [-5.32, 2.94, 43.17], [-2.9, 2.2, 42.25], [0.8, 5.85, 40.56], [-5.28, 2.93, 38.88], [-2.87, 2.19, 37.95], [-5.32, 2.94, 36.05], [-2.88, 2.18, 35.15], [0.82, 5.83, 33.37], [-5.27, 2.9, 31.91], [-2.88, 2.26, 30.96], [-1.09, 4.03, 57.12], [1.34, 3.29, 56.58], [-0.55, 1.48, 54.77], [-1.07, 4.03, 53.1], [1.36, 3.28, 52.2], [-1.09, 4.04, 50.29], [1.32, 3.29, 49.37], [-0.54, 1.47, 47.69], [-1.06, 4.03, 46.0], [1.36, 3.28, 45.07], [-1.09, 4.04, 43.17], [1.32, 3.29, 42.25], [-0.54, 1.47, 40.56], [-1.06, 4.03, 38.88], [1.36, 3.28, 37.95], [-1.09, 4.04, 36.05], [1.3, 3.3, 35.14], [-0.52, 1.45, 33.36], [-1.12, 4.19, 31.54], [1.32, 3.3, 30.94], [-8.21, 6.23, 57.12], [-5.78, 5.48, 56.58], [-2.12, 9.15, 54.77], [-8.19, 6.22, 53.1], [-5.76, 5.47, 52.2], [-8.21, 6.23, 50.29], [-5.8, 5.48, 49.37], [-2.1, 9.14, 47.69], [-8.18, 6.22, 46.0], [-5.76, 5.47, 45.07], [-8.21, 6.23, 43.17], [-5.8, 5.48, 42.25], [-2.1, 9.14, 40.56], [-8.18, 6.22, 38.88], [-5.76, 5.47, 37.95], [-8.21, 6.23, 36.05], [-5.79, 5.48, 35.17], [-2.11, 9.12, 33.58], [-8.19, 6.2, 31.67], [-5.74, 5.43, 31.42], [-3.98, 7.32, 57.12], [-1.56, 6.57, 56.58], [-3.45, 4.76, 54.77], [-3.96, 7.32, 53.1], [-1.54, 6.57, 52.2], [-3.99, 7.32, 50.29], [-1.57, 6.58, 49.37], [-3.43, 4.75, 47.69], [-3.95, 7.31, 46.0], [-1.54, 6.57, 45.07], [-3.99, 7.32, 43.17], [-1.57, 6.58, 42.25], [-3.43, 4.75, 40.56], [-3.95, 7.31, 38.88], [-1.54, 6.57, 37.95], [-3.99, 7.32, 36.05], [-1.55, 6.57, 35.19], [-3.33, 4.73, 33.53], [-4.0, 7.29, 32.01], [-1.65, 6.81, 31.08]], "relaxed_positions_A": [[-7.74, 4.43, 6.88], [-4.5, 6.55, 6.88], [-0.75, 8.22, 7.75], [-3.53, 5.48, 8.0], [-4.38, 9.69, 8.8], [-2.3, 6.75, 8.8], [0.22, 6.81, 9.6], [-7.27, 4.15, 9.6], [-0.93, 5.48, 10.38], [-3.34, 8.22, 10.69], [-2.12, 6.3, 11.55], [-4.94, 4.66, 11.55], [0.45, 7.39, 12.6], [-1.94, 9.05, 12.6], [-8.72, 5.48, 13.48], [-0.75, 8.22, 13.74], [-1.86, 6.9, 14.58], [-5.2, 4.05, 14.58], [-2.23, 9.53, 15.32], [-4.45, 6.9, 15.32], [-3.34, 8.22, 16.16], [-0.93, 5.48, 16.42], [-4.54, 9.05, 17.31], [-2.15, 7.39, 17.31], [-7.52, 4.65, 18.29], [-4.72, 6.31, 18.29], [-0.75, 8.22, 19.17], [-3.53, 5.48, 19.43], [-4.27, 9.64, 20.27], [-2.42, 6.79, 20.27], [0.18, 6.79, 21.01], [-7.23, 4.16, 21.01], [-0.93, 5.48, 21.85], [-3.34, 8.22, 22.11], [-2.13, 6.31, 22.99], [-4.93, 4.65, 22.99], [0.44, 7.39, 24.0], [-1.93, 9.04, 24.0], [-8.72, 5.47, 24.88], [-0.75, 8.21, 25.16], [-1.89, 6.91, 25.96], [-5.1, 4.03, 25.94], [-2.07, 9.5, 26.72], [-4.52, 6.91, 26.77], [-3.28, 8.2, 27.52], [-0.88, 5.4, 27.83], [-4.23, 9.29, 28.66], [-2.26, 7.19, 28.66], [2.64, 4.43, 6.88], [0.32, 1.07, 6.88], [-5.94, 8.22, 7.75], [-8.72, 5.48, 8.0], [0.44, 4.21, 8.8], [-7.49, 6.75, 8.8], [-4.97, 6.81, 9.6], [3.11, 4.15, 9.6], [-6.12, 5.48, 10.38], [1.48, 2.74, 10.69], [-7.31, 6.3, 11.55], [-4.57, 10.14, 11.55], [-4.74, 7.39, 12.6], [2.88, 3.57, 12.6], [1.66, 5.48, 13.48], [-5.94, 8.22, 13.74], [-7.05, 6.9, 14.58], [-4.83, 9.53, 14.58], [2.59, 4.05, 15.32], [0.37, 1.43, 15.32], [1.48, 2.74, 16.16], [-6.12, 5.48, 16.42], [0.29, 3.57, 17.31], [-7.34, 7.39, 17.31], [2.86, 4.65, 18.29], [0.1, 0.83, 18.29], [-5.94, 8.22, 19.17], [-8.72, 5.48, 19.43], [0.56, 4.16, 20.27], [-7.61, 6.79, 20.27], [-5.01, 6.79, 21.01], [3.15, 4.16, 21.01], [-6.12, 5.48, 21.85], [1.48, 2.74, 22.11], [-7.32, 6.31, 22.99], [-4.56, 10.13, 22.99], [-4.73, 7.4, 24.0], [2.92, 3.59, 23.96], [1.68, 5.48, 24.87], [-5.92, 8.25, 25.13], [-7.08, 6.93, 25.91], [-4.72, 9.5, 25.97], [2.77, 4.07, 26.64], [0.32, 1.38, 26.81], [1.58, 2.72, 27.43], [-6.11, 5.5, 27.79], [0.68, 3.8, 28.62], [-7.33, 7.34, 28.58], [-2.55, 4.43, 6.88], [0.69, 6.55, 6.88], [-1.12, 2.74, 7.75], [1.66, 5.48, 8.0], [-4.75, 4.21, 8.8], [2.89, 6.75, 8.8], [-0.15, 1.33, 9.6], [-2.08, 4.15, 9.6], [4.26, 5.48, 10.38], [-3.71, 2.74, 10.69], [3.07, 6.3, 11.55], [0.25, 4.66, 11.55], [0.08, 1.91, 12.6], [-2.31, 3.57, 12.6], [-3.53, 5.48, 13.48], [-1.11, 2.74, 13.74], [-2.22, 1.43, 14.58], [-0.01, 4.05, 14.58], [-2.6, 4.05, 15.32], [0.74, 6.9, 15.32], [-3.71, 2.74, 16.16], [4.26, 5.48, 16.42], [-4.9, 3.57, 17.31], [-2.51, 1.91, 17.31], [-2.33, 4.65, 18.29], [0.47, 6.31, 18.29], [-1.11, 2.74, 19.17], [1.66, 5.48, 19.43], [-4.63, 4.16, 20.27], [2.77, 6.79, 20.27], [-0.19, 1.31, 21.01], [-2.04, 4.16, 21.01], [4.26, 5.48, 21.85], [-3.71, 2.74, 22.11], [3.06, 6.31, 22.99], [0.26, 4.65, 22.99], [0.09, 1.91, 24.01], [-2.29, 3.57, 23.97], [-3.51, 5.49, 24.86], [-1.12, 2.75, 25.14], [-2.25, 1.44, 25.95], [0.1, 4.01, 25.96], [-2.43, 4.05, 26.66], [0.64, 6.91, 26.78], [-3.71, 2.81, 27.46], [4.23, 5.48, 27.86], [-4.58, 3.91, 28.6], [-2.67, 1.84, 28.63], [3.05, 5.11, 57.09], [-4.54, 9.83, 56.54], [-6.43, 8.03, 54.74], [3.07, 5.1, 53.07], [-4.52, 9.83, 52.17], [3.04, 5.11, 50.26], [-4.55, 9.84, 49.34], [-6.41, 8.02, 47.65], [3.08, 5.1, 45.97], [-4.52, 9.83, 45.04], [3.04, 5.11, 43.14], [-4.55, 9.84, 42.22], [-6.41, 8.02, 40.53], [3.08, 5.1, 38.85], [-4.52, 9.83, 37.92], [3.04, 5.11, 36.02], [-4.57, 9.85, 35.11], [-6.45, 8.08, 33.42], [3.13, 5.1, 31.4], [-4.44, 9.69, 31.0], [-5.4, 2.91, 57.09], [-2.98, 2.16, 56.54], [0.69, 5.84, 54.74], [-5.38, 2.91, 53.07], [-2.96, 2.16, 52.17], [-5.41, 2.92, 50.26], [-2.99, 2.17, 49.34], [0.71, 5.83, 47.65], [-5.37, 2.91, 45.97], [-2.96, 2.16, 45.04], [-5.41, 2.92, 43.14], [-2.99, 2.17, 42.22], [0.71, 5.83, 40.53], [-5.37, 2.91, 38.85], [-2.96, 2.16, 37.92], [-5.41, 2.92, 36.02], [-2.98, 2.16, 35.09], [0.73, 5.81, 33.34], [-5.37, 2.88, 31.79], [-2.96, 2.23, 30.92], [-1.18, 4.01, 57.09], [1.25, 3.26, 56.54], [-0.64, 1.45, 54.74], [-1.15, 4.0, 53.07], [1.27, 3.26, 52.17], [-1.18, 4.01, 50.26], [1.23, 3.27, 49.34], [-0.62, 1.44, 47.65], [-1.15, 4.0, 45.97], [1.27, 3.26, 45.04], [-1.18, 4.01, 43.14], [1.23, 3.27, 42.22], [-0.62, 1.44, 40.53], [-1.15, 4.0, 38.85], [1.27, 3.26, 37.92], [-1.18, 4.01, 36.02], [1.22, 3.27, 35.08], [-0.62, 1.41, 33.35], [-1.2, 4.15, 31.48], [1.24, 3.27, 30.9], [-8.3, 6.2, 57.09], [-5.87, 5.45, 56.54], [-2.2, 9.12, 54.74], [-8.27, 6.2, 53.07], [-5.85, 5.45, 52.17], [-8.3, 6.2, 50.26], [-5.89, 5.46, 49.34], [-2.19, 9.11, 47.65], [-8.27, 6.19, 45.97], [-5.85, 5.45, 45.04], [-8.3, 6.2, 43.14], [-5.89, 5.46, 42.22], [-2.19, 9.11, 40.53], [-8.27, 6.19, 38.85], [-5.85, 5.45, 37.92], [-8.3, 6.2, 36.02], [-5.88, 5.46, 35.11], [-2.2, 9.08, 33.51], [-8.32, 6.18, 31.61], [-5.87, 5.4, 31.33], [-4.07, 7.3, 57.09], [-1.65, 6.55, 56.54], [-3.53, 4.74, 54.74], [-4.05, 7.29, 53.07], [-1.63, 6.54, 52.17], [-4.08, 7.3, 50.26], [-1.66, 6.55, 49.34], [-3.52, 4.73, 47.65], [-4.04, 7.29, 45.97], [-1.63, 6.54, 45.04], [-4.08, 7.3, 43.14], [-1.66, 6.55, 42.22], [-3.52, 4.73, 40.53], [-4.04, 7.29, 38.85], [-1.63, 6.54, 37.92], [-4.08, 7.3, 36.02], [-1.64, 6.54, 35.13], [-3.44, 4.71, 33.47], [-4.1, 7.25, 31.88], [-1.73, 6.73, 31.0]], "largest_force_eV_per_A": 0.061}, "run_times": ["structure search with the learned potential PET-MAD and D3 (244 atoms): 330 s on 16 vCPUs (AMD EPYC).", "r²SCAN+rVV10 potentials and edges of a bulk crystal in our DFT code, 2 runs (5 to 12 atoms): 4 to 7 s each on 16 vCPUs (AMD EPYC).", "HSE06 band edges of a bulk crystal in our DFT code (12 atoms): 40 s on 16 vCPUs (AMD EPYC).", "HSE06 band edges of a bulk crystal in our DFT code (5 atoms): 9 s on 16 vCPUs (AMD EPYC).", "r²SCAN+rVV10 relaxation of a slab in our DFT code, 3 runs (100 to 244 atoms): 101 to 1,743 s each on 16 vCPUs (AMD EPYC).", "r²SCAN+rVV10 single point of a slab in our DFT code (244 atoms): 457 s on 60 vCPUs (Intel Xeon).", "r²SCAN+rVV10 single point of a slab in our DFT code, 2 runs (100 to 144 atoms): 125 to 170 s each on 16 vCPUs (AMD EPYC)."]}